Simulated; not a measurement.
{"formula": "RaPa2N4", "space_group": "Fd-3m", "property": "Bader charges", "method": {"name": "r²SCAN, with Bader's analysis of the density", "program": "our DFT code", "known_error": "In our tests on over 100 crystals, our DFT code's and VASP's mean charges of an element differed by 0.01 e in the median, and by about 0.3 e at most, in perchlorates, where our DFT code's match a calculation with all the electrons."}, "notes": ["A Bader charge is not an oxidation state: in a salt it's usually smaller, and in an alloy it also counts how the atoms share the space.", "Our own script averages the atoms' charges, and gives any maximum of the density on a bond between two like atoms of a non-metal or metalloid to those atoms.", "The values leave out spin–orbit coupling.", "The remaining notes are on the crystal's structure and ground state.", "Nearly all the compounds of Ra from which the hull is built are copies of like elements' compounds, so a missing competing phase is likelier than usual.", "Few compounds of Pa have been made, so a missing competing phase is likelier than usual.", "The gap in r²SCAN is typically 20 to 30% too narrow, by our tests.", "With spin–orbit coupling a gap in r²SCAN is usually too narrow, so it needn't be nearer the real one than the gap without."], "structure": {"origin_choice": 2, "cell": {"a": 10.246}, "sites": [["Ra", "8a", 0.125, 0.125, 0.125], ["Pa", "16d", 0.5, 0.5, 0.5], ["N", "32e", 0.2774, 0.2774, 0.2774]], "relaxed_in": "r²SCAN", "starting_structure": "a guess, made by putting other elements into another crystal's structure, with its cell estimated from like compounds, by learned potentials and a fit to DFT's volumes"}, "values": {"mean_charges_e": {"Ra": 1.47, "Pa": 2.53, "N": -1.63}, "mean_basin_volumes_Å3": {"Ra": 31.6, "Pa": 17.9, "N": 16.8}}, "ground_state": {"method": "r²SCAN", "program": "our DFT code", "energy_above_hull_meV_per_atom": 0, "magnetic_order": "none"}, "run_times": {"this_property": ["Our DFT code, r²SCAN single point with Bader charges (14 atoms, 5×5×5 k-mesh): 32 s on 4 vCPUs (Intel Xeon)."]}}